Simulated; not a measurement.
{"formula": "Ca3Lu4O9", "space_group": "R3", "property": "dielectric response", "method": {"name": "r²SCAN perturbation theory, at 0 K", "program": "dft", "known_error": "In our tests against measurements, in r²SCAN, electronic permittivities of main-group and closed-shell compounds were typically 4% too high (65 crystals), and static ones under 20 were 4% off (85, mostly measured at room temperature)."}, "notes": ["The indices and the reflectance, at normal incidence, hold well below the gap and above the vibrations, and the polarisability is by Clausius and Mossotti's relation. A single permittivity is a mean over directions, and the single index and the reflectance follow from the mean electronic permittivity. The principal indices are listed lowest first, and the birefringence is their spread.", "Tensors have x along a and y in the plane of a and b, and a Born tensor is that of the atom at its site's listed position, with a row for each direction of the field. An element's sites are numbered in the structure's order.", "The listed frequencies are harmonic, at Γ and transverse, with each degenerate set given once. Stability away from Γ wasn't calculated.", "The static permittivity is for a cell that keeps its shape, so it leaves out any part from a piezoelectric strain.", "The remaining notes are on the crystal's structure and ground state.", "The gap in r²SCAN is typically 20 to 30% too narrow, by our tests."], "structure": {"cell": {"a": 5.705, "c": 24.493}, "sites": [["Ca", "3a", 0, 0, 0], ["Ca", "3a", 0, 0, 0.1749], ["Ca", "3a", 0, 0, 0.5614], ["Lu", "3a", 0, 0, 0.3054], ["Lu", "3a", 0, 0, 0.4308], ["Lu", "3a", 0, 0, 0.7431], ["Lu", "3a", 0, 0, 0.8702], ["O", "9b", 0.0246, 0.7167, 0.3701], ["O", "9b", 0.0585, 0.3444, 0.4793], ["O", "9b", 0.0575, 0.7159, 0.919]], "relaxed_in": "r²SCAN", "starting_structure": "a guess, made by putting other elements into another crystal's structure, and relaxing or resizing it with learned potentials"}, "values": {"static_permittivity": 15.9, "electronic_permittivity": 3.71, "ionic_permittivity": 12.2, "refractive_index": 1.93, "principal_refractive_indices": [1.922, 1.922, 1.937], "birefringence": 0.015, "reflectance_below_the_gap": 0.1, "electronic_polarisability_Å3_per_formula_unit": 26.1, "static_permittivity_tensor": [[14.3, 0, 0], [0, 14.3, 0], [0, 0, 19.1]], "electronic_permittivity_tensor": [[3.69, 0, 0], [0, 3.69, 0], [0, 0, 3.75]], "born_charges_e": [{"site": "Ca1", "mean": 2.39, "tensor": [[2.43, 0.03, 0], [-0.03, 2.43, 0], [0, 0, 2.3]]}, {"site": "Ca2", "mean": 2.38, "tensor": [[2.52, 0.01, 0], [-0.01, 2.52, 0], [0, 0, 2.09]]}, {"site": "Ca3", "mean": 2.41, "tensor": [[2.57, 0.03, 0], [-0.03, 2.57, 0], [0, 0, 2.07]]}, {"site": "Lu1", "mean": 3.59, "tensor": [[3.08, -0.03, 0], [0.03, 3.08, 0], [0, 0, 4.6]]}, {"site": "Lu2", "mean": 3.56, "tensor": [[3.51, 0.07, 0], [-0.07, 3.51, 0], [0, 0, 3.66]]}, {"site": "Lu3", "mean": 3.44, "tensor": [[3.58, 0.05, 0], [-0.05, 3.58, 0], [0, 0, 3.18]]}, {"site": "Lu4", "mean": 3.71, "tensor": [[3.64, -0.2, 0], [0.2, 3.64, 0], [0, 0, 3.85]]}, {"site": "O1", "mean": -2.37, "tensor": [[-2.49, 0.41, -0.47], [0.4, -2.21, -0.21], [-0.56, -0.07, -2.39]]}, {"site": "O2", "mean": -2.41, "tensor": [[-1.94, -0.04, 0.26], [-0.05, -2.87, -0.37], [0.22, -0.46, -2.43]]}, {"site": "O3", "mean": -2.38, "tensor": [[-2.55, 0.35, -0.56], [0.35, -2.15, 0.24], [-0.71, 0.24, -2.42]]}], "infrared_active_frequencies_cm-1": [83, 98, 113, 146, 150, 152, 168, 172, 196, 198, 222, 227, 238, 247, 277, 283, 299, 313, 360, 362, 394, 402, 424, 460, 472, 497, 519, 542, 612, 670], "permittivity_that_each_adds": [0.02, 0.22, 0.08, 0.44, 0.06, 0.13, 1.56, 0.55, 1.64, 0.95, 0.95, 0.13, 0.12, 1.54, 0.06, 0.63, 0.07, 0.03, 2.11, 0.0, 0.02, 0.19, 0.01, 0.1, 0.21, 0.22, 0.07, 0.09, 0.02, 0.0], "other_optical_frequencies_cm-1": [], "highest_polar_longitudinal_frequency_cm-1": 672}, "ground_state": {"method": "r²SCAN", "program": "dft", "energy_above_hull_meV_per_atom": 96, "magnetic_order": "none"}, "notes_on_the_results": {"notes": ["Of the 12.2 that the ions add to the mean permittivity, 2.11 comes from the vibration at 360 cm⁻¹ (kinetic energy 87% O), 1.64 from that at 196 cm⁻¹ (43% O, 34% Lu and 23% Ca) and 1.56 from that at 168 cm⁻¹ (50% Lu, 39% O and 12% Ca). The lowest vibration that adds 0.1 or more is at 98 cm⁻¹ (69% Lu and 28% Ca), and adds 0.22. The polar vibrations' mean frequency, weighted by what each adds and taken over inverse squares, is 210 cm⁻¹.", "The lowest optical vibration's kinetic energy is 72% Lu, 16% O and 11% Ca, and the highest one's 98% O."]}, "run_times": {"this_property": ["r²SCAN DFPT Γ-point phonons, permittivity and Born charges with their ground state (16 atoms, 49 k-points, further k-points of its own for the field's response): 48 s on 16 vCPUs (AMD EPYC)."]}}